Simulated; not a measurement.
{"formula": "VTe4At", "space_group": "P-1", "property": "orbital make-up of the electronic states", "method": {"name": "r²SCAN+rVV10, with Löwdin's projections of the states", "program": "our DFT code", "known_error": "In our tests on 61 crystals, our DFT code and VASP agreed within 0.05 eV on a centre and 1 point on a share nine times in ten, but another choice of orbitals often changes a share by 10 to 60% of itself, and typically moves a centre by 0.1 eV, or by 0.3 for an early metal's d and 0.7 for a metal's p."}, "notes": ["Our DFT code projects the states on free atoms' orbitals, made orthogonal by Löwdin's method, and our own script averages over energy, so counts and shares are approximate.", "A shell's centre is the mean energy of the middle 80% of its filled states, over all its element's atoms, and its marks are the means around their 10% and 90% points. Its count includes its share of the bonds, so a formally empty shell has one too.", "Energies are from the valence-band top, and states are counted down to −17 eV. A shell may have gaps between its marks, so its centre is a mean and needn't be a level. Weight in a distant band can pull a mark far out, and the centre too.", "The shares of the highest filled and the lowest empty state are means over any states that are degenerate with them. Those within 0.3 eV can differ, since a flatter band nearby can outweigh that state.", "The rest of the states lies in shells that aren't named, such as most elements' outer s, or in no orbital, as between the atoms. Most metals' empty p shells aren't projected on, so their neighbours' counts and shares take in part of that weight.", "These states are calculated without spin–orbit coupling, which would split At 6p and Te 5p, and could mix or swap the make-up of the band edges.", "The remaining notes are on the crystal's structure and ground state.", "Nearly all the compounds of At from which the hull is built are copies of like elements' compounds, so a missing competing phase is likelier than usual.", "Spin–orbit coupling, left out unless a result names it, is strong in At. In our r²SCAN tests it raised four astatides' formation energies by 0.2 eV per At atom, lowered KAtF₄'s by as much, and narrowed the astatides' gaps by up to 0.9 eV.", "The ground state's band edges weren't searched for again with spin–orbit coupling, so its gap with that may be too wide. The ground state's two gaps alone don't show whether spin–orbit coupling has inverted the bands.", "Without a U, the gap in r²SCAN+rVV10 of a compound with moments on an open d shell can be several times too narrow.", "With spin–orbit coupling a gap in r²SCAN+rVV10 is usually too narrow, unless the bands are inverted, so it needn't be nearer the real one than the gap without.", "r²SCAN+rVV10 can choose the wrong magnetic order, or give one to a crystal that really has none."], "caution": "The crystal's structure or ground state is in some doubt; see the notes after the results.", "values": {"filled_shells": {"V 3d": {"electrons_per_atom": 3.9, "centre_eV": -1.73, "lower_mark_eV": -4.8, "upper_mark_eV": -0.6}, "Te 5s": {"electrons_per_atom": 1.9, "centre_eV": -11.19, "lower_mark_eV": -13.2, "upper_mark_eV": -6.9}, "Te 5p": {"electrons_per_atom": 4.1, "centre_eV": -2.97, "lower_mark_eV": -5.7, "upper_mark_eV": -0.8}, "At 6p": {"electrons_per_atom": 5.3, "centre_eV": -1.7, "lower_mark_eV": -4.0, "upper_mark_eV": -0.6}}, "shares_within_0.3_eV_of_the_valence_band_top_percent": {"Te 5p": 44, "V 3d": 27, "At 6p": 26, "Te 5s": 1, "the rest": 2}, "shares_within_0.3_eV_of_the_conduction_band_bottom_percent": {"V 3d": 49, "Te 5p": 44, "At 6p": 4, "Te 5s": 1, "the rest": 2}, "shares_of_the_highest_filled_state_percent": {"At 6p": 37, "Te 5p": 34, "V 3d": 25, "Te 5s": 2, "the rest": 2}, "shares_of_the_lowest_empty_state_percent": {"V 3d": 54, "Te 5p": 41, "At 6p": 2, "Te 5s": 1, "the rest": 2}}, "structure": {"cell": {"a": 7.011, "b": 7.86, "c": 8.415, "alpha": 111.15, "beta": 100.38, "gamma": 104.32}, "sites": [["V", "2i", 0.2806, 0.0033, 0.4983], ["Te", "2i", 0.0163, 0.9033, 0.7028], ["Te", "2i", 0.1157, 0.2985, 0.6553], ["Te", "2i", 0.399, 0.8671, 0.1969], ["Te", "2i", 0.4373, 0.7425, 0.5678], ["At", "2i", 0.2374, 0.3876, 0.0932]], "relaxed_in": "r²SCAN+rVV10", "starting_structure": "a guess, made by putting other elements into another crystal's structure, with its cell estimated from like compounds, by learned potentials and a fit to DFT's volumes"}, "ground_state": {"method": "r²SCAN+rVV10", "program": "our DFT code", "energy_above_hull_meV_per_atom": 56, "magnetic_order": "antiferromagnetic"}, "notes_on_the_results": {"notes": ["The remaining notes are on the crystal's structure and ground state.", "The crystal's relaxation moved far from the starting structure."]}, "run_times": {"this_property": ["Our DFT code, r²SCAN+rVV10 single point with density of states (24 atoms, 60 k-points, 315-point k-mesh for the density of states, spin-polarised): 13 min on 16 vCPUs (Intel Xeon)."]}}